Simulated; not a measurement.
{"series": "Adsorption of compounds of Mo on bare monoclinic ZrO₂(-111), beyond DFT", "what_changes": "the ligands", "about": "These values are gathered from the members' own records, and the series may have further members that aren't given here. A pair of members is compared in the methods that have both. The methods disagree on it if two put it in opposite orders, each by more than any stated margin, and it's otherwise too close to tell if one is within that margin. Signs are counted likewise. A percentage is null where the mean size is within the margin. Agreement between methods doesn't show that they're right.", "quantities": [{"quantity": "adsorption energy, in eV", "methods_and_checks": ["Plane-wave PAW DFT, with one adsorbate in a periodic slab's cell. A learned potential proposed the poses, r²SCAN+rVV10 relaxed the best, and the other functionals took its lowest structure, which they relaxed again on metals and left as it was elsewhere, so another form may be lower in them. Each value is for the lowest structure found in which the adsorbate stays whole, counted from the clean slab and the free adsorbate, and is negative for binding. A member that reacted in every start, or in effect in its lowest structure, is missing. Reactions weren't searched for and no barrier was calculated, so a member with no remark on a lower product may be only metastable too. Members can also differ in their cell, as each one's coverage shows, and unlike surfaces in their slab's thickness and in how fully they're ended. The methods beyond DFT are single points on r²SCAN+rVV10's structures. The RPA takes the whole slab and PBEsol's orbitals, and rSE adds renormalised single excitations. A CCSD(T)-corrected value is RPA+rSE's on the slab, or failing that r²SCAN+rVV10's, plus CCSD(T)'s difference from it on a capped cluster."], "members": [{"member": "MoO2Cl2", "note": "0.8 per nm²; Mo bonded to the surface's O at 1.86 Å; the search also met a lower product of a reaction, at -3.21 eV in r²SCAN+rVV10; in r²SCAN+rVV10 its class is unchecked against measurements; in RPA+rSE its class is unchecked against measurements", "RPA+rSE": -3.13, "RPA": -2.73, "r²SCAN+rVV10": -2.96, "rev-vdW-DF2": -2.47, "RPBE-D3": -2.1, "HSE06-D3": -3.12, "ωB97M-V": -3.05}, {"member": "MoOCl4", "note": "0.8 per nm²; Mo bonded to the surface's O at 1.83 Å, with 1 Mo–Cl bond much stretched; in r²SCAN+rVV10 its class is unchecked against measurements; its own record has a doubt; in RPA+rSE its class is unchecked against measurements", "RPA+rSE": -3.05, "RPA": -2.91, "r²SCAN+rVV10": -3.04, "rev-vdW-DF2": -2.61, "RPBE-D3": -2.7, "HSE06-D3": -3.43, "ωB97M-V": -3.26}, {"member": "Mo(CO)6", "note": "0.8 per nm²; O bonded to the surface's Zr at 2.20 Å; in r²SCAN+rVV10 its class is unchecked against measurements; in RPA+rSE its class is unchecked against measurements", "RPA+rSE": -1.24, "RPA": -0.92, "r²SCAN+rVV10": -1.41, "rev-vdW-DF2": -0.99, "RPBE-D3": -0.55, "HSE06-D3": -1.56, "ωB97M-V": -1.27}], "agreement": {"margin": 0.05, "all methods": {"on_each_member's_sign": {"agree": 3, "disagree": 0}, "on_each_pair's_order": {"agree": 2, "disagree": 1}}, "RPA against RPA+rSE": {"on_each_member's_sign": {"agree": 3, "disagree": 0}, "on_each_pair's_order": {"agree": 2, "disagree": 1}, "mean_difference": 0.287, "mean_absolute_difference_as_percent_of_the_mean_size": 11.6, "mean_absolute_difference_in_changes_between_members_as_percent_of_their_mean_size": 13.8}, "r²SCAN+rVV10 against RPA+rSE": {"on_each_member's_sign": {"agree": 3, "disagree": 0}, "on_each_pair's_order": {"agree": 2, "disagree": 1}, "mean_difference": 0.00333, "mean_absolute_difference_as_percent_of_the_mean_size": 4.7, "mean_absolute_difference_in_changes_between_members_as_percent_of_their_mean_size": 18.0}, "rev-vdW-DF2 against RPA+rSE": {"on_each_member's_sign": {"agree": 3, "disagree": 0}, "on_each_pair's_order": {"agree": 2, "disagree": 1}, "mean_difference": 0.45, "mean_absolute_difference_as_percent_of_the_mean_size": 18.2, "mean_absolute_difference_in_changes_between_members_as_percent_of_their_mean_size": 21.7}, "RPBE-D3 against RPA+rSE": {"on_each_member's_sign": {"agree": 3, "disagree": 0}, "on_each_pair's_order": {"agree": 2, "disagree": 1}, "mean_difference": 0.69, "mean_absolute_difference_as_percent_of_the_mean_size": 27.9, "mean_absolute_difference_in_changes_between_members_as_percent_of_their_mean_size": 36.0}, "HSE06-D3 against RPA+rSE": {"on_each_member's_sign": {"agree": 3, "disagree": 0}, "on_each_pair's_order": {"agree": 2, "disagree": 1}, "mean_difference": -0.23, "mean_absolute_difference_as_percent_of_the_mean_size": 9.6, "mean_absolute_difference_in_changes_between_members_as_percent_of_their_mean_size": 20.6}, "ωB97M-V against RPA+rSE": {"on_each_member's_sign": {"agree": 3, "disagree": 0}, "on_each_pair's_order": {"agree": 2, "disagree": 1}, "mean_difference": -0.0533, "mean_absolute_difference_as_percent_of_the_mean_size": 4.3, "mean_absolute_difference_in_changes_between_members_as_percent_of_their_mean_size": 15.3}}}]}